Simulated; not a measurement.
{"series": "Thermal ALD from Mo(N(CH3)2)4 and B2H6", "what_changes": "the film or its face", "about": "These values are gathered from the members' own records, and the series may have further members that aren't given here. A pair of members is compared in the methods that have both. The methods disagree on it if two put it in opposite orders, each by more than any stated margin, and it's otherwise too close to tell if one is within that margin. Signs are counted likewise. A percentage is null where the mean size is within the margin. Agreement between methods doesn't show that they're right.", "quantities": [{"quantity": "the lowest temperature at which one dose of the precursor by itself leaves a C atom a nm² in broken ligands, in K", "methods_and_checks": ["Our own mean-field simulations of thermal ALD on one face of the film, every 25 °C from 50 to 650 °C, with rate constants from plane-wave DFT: rev-vdW-DF2's structures and vibrations, and each functional's single points. Doses are 10 Pa of the precursor for 2 s and 100 Pa of each co-reactant for 10 s. optB88-vdW is close kin to rev-vdW-DF2, and RPBE has no dispersion, which can give a molecule a false barrier to landing. The model has only the film's own surface and buries free carbon only where a quantity says so, so it can miss the decomposition that ends a real window. It assumes that by-products never return, so that an uphill cycle can run, that a dose of Si or B limits itself, and that just one layer of a compound film can react in a cycle, and mixes freely. It also assumes that H and a co-reactant's own species don't crowd the precursor's, though in DFT's layers they do. Many windows rest on that, so a note gives rev-vdW-DF2's value with shared crowding where it differs. Each cycle has its own list of steps, whose choice can change a carbon-bearing precursor's growth hundreds of times, and decide whether there is any. A full layer can jam, since a step's products need their whole size in it, which can give a false lack of growth. Growth can be very sensitive to those sizes: making one residue 7% smaller cut one cycle's a hundredfold, and giving fragments that differ only in H their own sizes, in place of one, moved some onsets by over 200 K, in several functionals alike. Growth counts as the film's where it's near its composition, the precursor doesn't go on depositing with its residues, and no one foreign solid stays favoured, with over one atom a nm² of its foreign elements on the face, through all the doses (in unlimited growth, the precursor's) of the last cycle, or of most of the last ones where they swing. One usually is after some dose, so a real film may be impure. Growth doesn't count as self-limited where a longer dose of the precursor, or of a co-reactant with Al or Zn, was found to raise the deposit steeply, to several layers. All four functionals put every checked deposition from a halide, a carbonyl or RuO4 too far uphill, by about half of its enthalpy's mean size, so a lack of growth, or etching, may be false even where they agree. This model missed our pass mark against published processes (70% of each outcome right, and temperatures within 50 K, better than guessing their median and 75% in order). So did an earlier version, whose cases guided its changes. It ran at its own doses, on flat faces, and is fitted to no case, but wasn't built blind to any. Growth counted, self-limited or not, at any temperature that the paper tried, unless one foreign solid stayed favoured. The figures are rev-vdW-DF2's. Its new cases are too few for a pass. Of 6 processes that grew the metal, it grew it in 3, but all of those are just old cases with one more dose. In 6 that grew an oxide or a nitride, it grew no metal, but nothing else either. For 7 precursors, its temperatures of decomposition were a mean 219 K from the published ones (42% of the absolute temperature; +162 K with its sign), or 120 K (23%; +40 K) if their carbon can become graphite, against 85 K for guessing their median. Many of the published ones are only upper bounds, and one is disputed. On the old cases, which are no test of the changes, it grew the metal in 19 of the 24 that did (RPBE in 4, and rev-vdW-DF2 in 2 if every adsorbate crowds every other), and wrongly in 3 of the 11 that didn't. It was off by 78 K (16%; +58 K) in 18 lowest reported temperatures of growth, against 47 K for guessing, and by 267 K (50%; +255 K) in 8 of decomposition, or 126 K (24%; +37 K) with graphite, against 86 K. Temperatures outside 50 to 650 °C count as those ends, and without graphite 9 of the 15 precursors didn't decompose below 650 °C. Most of the processes that grew the metal burn the ligands of Ru, Rh or Ir, and none confirms the model's growth from a chloride, or of a silicide or an aluminide. The model also missed our pass mark on published processes for Co, Cu, Ni, Pt, W and four nitrides, with no silicide or aluminide among them. They were listed beforehand, but the model was then changed after runs on closely related cycles, and a few weren't calculated. In rev-vdW-DF2 it grew the metal in 13 of 15 that did (7 if every adsorbate crowds every other, and 4 in RPBE), though two of those were only a Cu precursor's own decomposition. The count stayed at 13 until more of nitrogen's steps were added, which made it 14, but that came after these results had been seen, so the gain is no test. It grew the metal in just 2 of 12 more that had been set aside as poorer tests. It grew a conducting nitride in 2 of 10 that did, and only from 450 °C. Of 28 that gave an oxide, another nitride or nothing, it wrongly grew the conductor in 11 (4 with that crowding), and nothing in 14. With O₂ or O₃ as the only co-reactant, all 12 processes of Co, Cu, Ni and W really gave oxides, but it gave the metal in 7. It was off by a mean 122 K (23% of the absolute temperature; +89 K with its sign) in 11 lowest reported temperatures of growth, most of all on the nitrides, against 79 K for guessing their median. In 11 temperatures of decomposition, many only bounds and none on Cu or Ni, it was off by 264 K (51%; +264 K), or 135 K (26%; +84 K) with graphite, against 66 K. Those figures count as 650 °C the 2 that didn't grow below that, and the 7 that didn't decompose (1 with graphite)."], "members": [{"member": "Mo(110)", "note": "Perhaps lower in rev-vdW-DF2, r²SCAN+rVV10, optB88-vdW and RPBE. The precursor's carbon has no sink in the model's main runs, so any that stays shuts the face, and limits the growth by assumption. A lack of deposition by the precursor alone, or a window's upper end, is therefore no sign that it's stable. In the other limit, if its carbon can also become graphite with no barrier, which may be too easy, the precursor alone first goes on depositing at 525 °C in rev-vdW-DF2. Only bare C atoms and chains become graphite, so any other fragments can jam the face, and delay that by over 100 K.", "rev-vdW-DF2": 323.0, "r²SCAN+rVV10": 323.0, "optB88-vdW": 323.0, "RPBE": 323.0}, {"member": "Mo(111)", "note": "Perhaps lower in rev-vdW-DF2, r²SCAN+rVV10, optB88-vdW and RPBE. The precursor's carbon has no sink in the model's main runs, so any that stays shuts the face, and limits the growth by assumption. A lack of deposition by the precursor alone, or a window's upper end, is therefore no sign that it's stable. In the other limit, if its carbon can also become graphite with no barrier, which may be too easy, the precursor alone first goes on depositing at 225 °C in rev-vdW-DF2. Only bare C atoms and chains become graphite, so any other fragments can jam the face, and delay that by over 100 K.", "rev-vdW-DF2": 323.0, "r²SCAN+rVV10": 323.0, "optB88-vdW": 323.0, "RPBE": 323.0}, {"member": "Mo(321)", "note": "Perhaps lower in rev-vdW-DF2, r²SCAN+rVV10, optB88-vdW and RPBE. In the model all sites are alike, and each fragment and top has the best place that was found, so on this face every site can act as the step's edge, and the terraces have no paths of their own. The precursor's carbon has no sink in the model's main runs, so any that stays shuts the face, and limits the growth by assumption. A lack of deposition by the precursor alone, or a window's upper end, is therefore no sign that it's stable. In the other limit, if its carbon can also become graphite with no barrier, which may be too easy, the precursor alone first goes on depositing at 300 °C in rev-vdW-DF2. Only bare C atoms and chains become graphite, so any other fragments can jam the face, and delay that by over 100 K. Near or below the simulated amounts of C*, DFT's layers rebuild the face or react, so their saturation is unsure, and a real face may go on reacting.", "rev-vdW-DF2": 323.0, "r²SCAN+rVV10": 323.0, "optB88-vdW": 323.0, "RPBE": 323.0}], "agreement": {"margin": 25.0, "all methods but RPBE": {"on_each_member's_sign": {"agree": 3, "disagree": 0}, "on_each_pair's_order": {"agree": 0, "disagree": 0, "too_close_to_tell": 3}}, "all methods": {"on_each_member's_sign": {"agree": 3, "disagree": 0}, "on_each_pair's_order": {"agree": 0, "disagree": 0, "too_close_to_tell": 3}}, "r²SCAN+rVV10 against rev-vdW-DF2": {"on_each_member's_sign": {"agree": 3, "disagree": 0}, "on_each_pair's_order": {"agree": 0, "disagree": 0, "too_close_to_tell": 3}, "mean_difference": 0.0, "mean_absolute_difference_as_percent_of_the_mean_size": 0.0, "mean_absolute_difference_in_changes_between_members_as_percent_of_their_mean_size": null}, "optB88-vdW against rev-vdW-DF2": {"on_each_member's_sign": {"agree": 3, "disagree": 0}, "on_each_pair's_order": {"agree": 0, "disagree": 0, "too_close_to_tell": 3}, "mean_difference": 0.0, "mean_absolute_difference_as_percent_of_the_mean_size": 0.0, "mean_absolute_difference_in_changes_between_members_as_percent_of_their_mean_size": null}, "RPBE against rev-vdW-DF2": {"on_each_member's_sign": {"agree": 3, "disagree": 0}, "on_each_pair's_order": {"agree": 0, "disagree": 0, "too_close_to_tell": 3}, "mean_difference": 0.0, "mean_absolute_difference_as_percent_of_the_mean_size": 0.0, "mean_absolute_difference_in_changes_between_members_as_percent_of_their_mean_size": null}}}, {"quantity": "the lowest temperature at which the precursor by itself goes on depositing if its carbon can also become graphite with no barrier, in K", "methods_and_checks": ["Our own mean-field simulations of thermal ALD on one face of the film, every 25 °C from 50 to 650 °C, with rate constants from plane-wave DFT: rev-vdW-DF2's structures and vibrations, and each functional's single points. Doses are 10 Pa of the precursor for 2 s and 100 Pa of each co-reactant for 10 s. optB88-vdW is close kin to rev-vdW-DF2, and RPBE has no dispersion, which can give a molecule a false barrier to landing. The model has only the film's own surface and buries free carbon only where a quantity says so, so it can miss the decomposition that ends a real window. It assumes that by-products never return, so that an uphill cycle can run, that a dose of Si or B limits itself, and that just one layer of a compound film can react in a cycle, and mixes freely. It also assumes that H and a co-reactant's own species don't crowd the precursor's, though in DFT's layers they do. Many windows rest on that, so a note gives rev-vdW-DF2's value with shared crowding where it differs. Each cycle has its own list of steps, whose choice can change a carbon-bearing precursor's growth hundreds of times, and decide whether there is any. A full layer can jam, since a step's products need their whole size in it, which can give a false lack of growth. Growth can be very sensitive to those sizes: making one residue 7% smaller cut one cycle's a hundredfold, and giving fragments that differ only in H their own sizes, in place of one, moved some onsets by over 200 K, in several functionals alike. Growth counts as the film's where it's near its composition, the precursor doesn't go on depositing with its residues, and no one foreign solid stays favoured, with over one atom a nm² of its foreign elements on the face, through all the doses (in unlimited growth, the precursor's) of the last cycle, or of most of the last ones where they swing. One usually is after some dose, so a real film may be impure. Growth doesn't count as self-limited where a longer dose of the precursor, or of a co-reactant with Al or Zn, was found to raise the deposit steeply, to several layers. All four functionals put every checked deposition from a halide, a carbonyl or RuO4 too far uphill, by about half of its enthalpy's mean size, so a lack of growth, or etching, may be false even where they agree. This model missed our pass mark against published processes (70% of each outcome right, and temperatures within 50 K, better than guessing their median and 75% in order). So did an earlier version, whose cases guided its changes. It ran at its own doses, on flat faces, and is fitted to no case, but wasn't built blind to any. Growth counted, self-limited or not, at any temperature that the paper tried, unless one foreign solid stayed favoured. The figures are rev-vdW-DF2's. Its new cases are too few for a pass. Of 6 processes that grew the metal, it grew it in 3, but all of those are just old cases with one more dose. In 6 that grew an oxide or a nitride, it grew no metal, but nothing else either. For 7 precursors, its temperatures of decomposition were a mean 219 K from the published ones (42% of the absolute temperature; +162 K with its sign), or 120 K (23%; +40 K) if their carbon can become graphite, against 85 K for guessing their median. Many of the published ones are only upper bounds, and one is disputed. On the old cases, which are no test of the changes, it grew the metal in 19 of the 24 that did (RPBE in 4, and rev-vdW-DF2 in 2 if every adsorbate crowds every other), and wrongly in 3 of the 11 that didn't. It was off by 78 K (16%; +58 K) in 18 lowest reported temperatures of growth, against 47 K for guessing, and by 267 K (50%; +255 K) in 8 of decomposition, or 126 K (24%; +37 K) with graphite, against 86 K. Temperatures outside 50 to 650 °C count as those ends, and without graphite 9 of the 15 precursors didn't decompose below 650 °C. Most of the processes that grew the metal burn the ligands of Ru, Rh or Ir, and none confirms the model's growth from a chloride, or of a silicide or an aluminide. The model also missed our pass mark on published processes for Co, Cu, Ni, Pt, W and four nitrides, with no silicide or aluminide among them. They were listed beforehand, but the model was then changed after runs on closely related cycles, and a few weren't calculated. In rev-vdW-DF2 it grew the metal in 13 of 15 that did (7 if every adsorbate crowds every other, and 4 in RPBE), though two of those were only a Cu precursor's own decomposition. The count stayed at 13 until more of nitrogen's steps were added, which made it 14, but that came after these results had been seen, so the gain is no test. It grew the metal in just 2 of 12 more that had been set aside as poorer tests. It grew a conducting nitride in 2 of 10 that did, and only from 450 °C. Of 28 that gave an oxide, another nitride or nothing, it wrongly grew the conductor in 11 (4 with that crowding), and nothing in 14. With O₂ or O₃ as the only co-reactant, all 12 processes of Co, Cu, Ni and W really gave oxides, but it gave the metal in 7. It was off by a mean 122 K (23% of the absolute temperature; +89 K with its sign) in 11 lowest reported temperatures of growth, most of all on the nitrides, against 79 K for guessing their median. In 11 temperatures of decomposition, many only bounds and none on Cu or Ni, it was off by 264 K (51%; +264 K), or 135 K (26%; +84 K) with graphite, against 66 K. Those figures count as 650 °C the 2 that didn't grow below that, and the 7 that didn't decompose (1 with graphite)."], "members": [{"member": "Mo(110)", "note": "No temperature can be given in RPBE. The precursor's carbon has no sink in the model's main runs, so any that stays shuts the face, and limits the growth by assumption. A lack of deposition by the precursor alone, or a window's upper end, is therefore no sign that it's stable. In the other limit, if its carbon can also become graphite with no barrier, which may be too easy, the precursor alone first goes on depositing at 525 °C in rev-vdW-DF2. Only bare C atoms and chains become graphite, so any other fragments can jam the face, and delay that by over 100 K.", "rev-vdW-DF2": 798.0, "r²SCAN+rVV10": 848.0, "optB88-vdW": 798.0}, {"member": "Mo(111)", "note": "No temperature can be given in RPBE. Perhaps lower in optB88-vdW. With shared crowding, 323 K. The precursor's carbon has no sink in the model's main runs, so any that stays shuts the face, and limits the growth by assumption. A lack of deposition by the precursor alone, or a window's upper end, is therefore no sign that it's stable. In the other limit, if its carbon can also become graphite with no barrier, which may be too easy, the precursor alone first goes on depositing at 225 °C in rev-vdW-DF2. Only bare C atoms and chains become graphite, so any other fragments can jam the face, and delay that by over 100 K.", "rev-vdW-DF2": 498.0, "r²SCAN+rVV10": 523.0, "optB88-vdW": 323.0}, {"member": "Mo(321)", "note": "No temperature can be given in RPBE. With shared crowding, 323 K. In the model all sites are alike, and each fragment and top has the best place that was found, so on this face every site can act as the step's edge, and the terraces have no paths of their own. The precursor's carbon has no sink in the model's main runs, so any that stays shuts the face, and limits the growth by assumption. A lack of deposition by the precursor alone, or a window's upper end, is therefore no sign that it's stable. In the other limit, if its carbon can also become graphite with no barrier, which may be too easy, the precursor alone first goes on depositing at 300 °C in rev-vdW-DF2. Only bare C atoms and chains become graphite, so any other fragments can jam the face, and delay that by over 100 K. Near or below the simulated amounts of C*, DFT's layers rebuild the face or react, so their saturation is unsure, and a real face may go on reacting.", "rev-vdW-DF2": 573.0, "r²SCAN+rVV10": 573.0, "optB88-vdW": 573.0}], "agreement": {"margin": 25.0, "all methods": {"on_each_member's_sign": {"agree": 3, "disagree": 0}, "on_each_pair's_order": {"agree": 3, "disagree": 0}}, "r²SCAN+rVV10 against rev-vdW-DF2": {"on_each_member's_sign": {"agree": 3, "disagree": 0}, "on_each_pair's_order": {"agree": 3, "disagree": 0}, "mean_difference": 25.0, "mean_absolute_difference_as_percent_of_the_mean_size": 4.0, "mean_absolute_difference_in_changes_between_members_as_percent_of_their_mean_size": 16.7}, "optB88-vdW against rev-vdW-DF2": {"on_each_member's_sign": {"agree": 3, "disagree": 0}, "on_each_pair's_order": {"agree": 3, "disagree": 0}, "mean_difference": -58.3, "mean_absolute_difference_as_percent_of_the_mean_size": 9.4, "mean_absolute_difference_in_changes_between_members_as_percent_of_their_mean_size": 58.3}}}, {"quantity": "the width of the film's window of self-limited growth up to 400 °C, in K (25 for each temperature in it)", "methods_and_checks": ["Our own mean-field simulations of thermal ALD on one face of the film, every 25 °C from 50 to 650 °C, with rate constants from plane-wave DFT: rev-vdW-DF2's structures and vibrations, and each functional's single points. Doses are 10 Pa of the precursor for 2 s and 100 Pa of each co-reactant for 10 s. optB88-vdW is close kin to rev-vdW-DF2, and RPBE has no dispersion, which can give a molecule a false barrier to landing. The model has only the film's own surface and buries free carbon only where a quantity says so, so it can miss the decomposition that ends a real window. It assumes that by-products never return, so that an uphill cycle can run, that a dose of Si or B limits itself, and that just one layer of a compound film can react in a cycle, and mixes freely. It also assumes that H and a co-reactant's own species don't crowd the precursor's, though in DFT's layers they do. Many windows rest on that, so a note gives rev-vdW-DF2's value with shared crowding where it differs. Each cycle has its own list of steps, whose choice can change a carbon-bearing precursor's growth hundreds of times, and decide whether there is any. A full layer can jam, since a step's products need their whole size in it, which can give a false lack of growth. Growth can be very sensitive to those sizes: making one residue 7% smaller cut one cycle's a hundredfold, and giving fragments that differ only in H their own sizes, in place of one, moved some onsets by over 200 K, in several functionals alike. Growth counts as the film's where it's near its composition, the precursor doesn't go on depositing with its residues, and no one foreign solid stays favoured, with over one atom a nm² of its foreign elements on the face, through all the doses (in unlimited growth, the precursor's) of the last cycle, or of most of the last ones where they swing. One usually is after some dose, so a real film may be impure. Growth doesn't count as self-limited where a longer dose of the precursor, or of a co-reactant with Al or Zn, was found to raise the deposit steeply, to several layers. All four functionals put every checked deposition from a halide, a carbonyl or RuO4 too far uphill, by about half of its enthalpy's mean size, so a lack of growth, or etching, may be false even where they agree. This model missed our pass mark against published processes (70% of each outcome right, and temperatures within 50 K, better than guessing their median and 75% in order). So did an earlier version, whose cases guided its changes. It ran at its own doses, on flat faces, and is fitted to no case, but wasn't built blind to any. Growth counted, self-limited or not, at any temperature that the paper tried, unless one foreign solid stayed favoured. The figures are rev-vdW-DF2's. Its new cases are too few for a pass. Of 6 processes that grew the metal, it grew it in 3, but all of those are just old cases with one more dose. In 6 that grew an oxide or a nitride, it grew no metal, but nothing else either. For 7 precursors, its temperatures of decomposition were a mean 219 K from the published ones (42% of the absolute temperature; +162 K with its sign), or 120 K (23%; +40 K) if their carbon can become graphite, against 85 K for guessing their median. Many of the published ones are only upper bounds, and one is disputed. On the old cases, which are no test of the changes, it grew the metal in 19 of the 24 that did (RPBE in 4, and rev-vdW-DF2 in 2 if every adsorbate crowds every other), and wrongly in 3 of the 11 that didn't. It was off by 78 K (16%; +58 K) in 18 lowest reported temperatures of growth, against 47 K for guessing, and by 267 K (50%; +255 K) in 8 of decomposition, or 126 K (24%; +37 K) with graphite, against 86 K. Temperatures outside 50 to 650 °C count as those ends, and without graphite 9 of the 15 precursors didn't decompose below 650 °C. Most of the processes that grew the metal burn the ligands of Ru, Rh or Ir, and none confirms the model's growth from a chloride, or of a silicide or an aluminide. The model also missed our pass mark on published processes for Co, Cu, Ni, Pt, W and four nitrides, with no silicide or aluminide among them. They were listed beforehand, but the model was then changed after runs on closely related cycles, and a few weren't calculated. In rev-vdW-DF2 it grew the metal in 13 of 15 that did (7 if every adsorbate crowds every other, and 4 in RPBE), though two of those were only a Cu precursor's own decomposition. The count stayed at 13 until more of nitrogen's steps were added, which made it 14, but that came after these results had been seen, so the gain is no test. It grew the metal in just 2 of 12 more that had been set aside as poorer tests. It grew a conducting nitride in 2 of 10 that did, and only from 450 °C. Of 28 that gave an oxide, another nitride or nothing, it wrongly grew the conductor in 11 (4 with that crowding), and nothing in 14. With O₂ or O₃ as the only co-reactant, all 12 processes of Co, Cu, Ni and W really gave oxides, but it gave the metal in 7. It was off by a mean 122 K (23% of the absolute temperature; +89 K with its sign) in 11 lowest reported temperatures of growth, most of all on the nitrides, against 79 K for guessing their median. In 11 temperatures of decomposition, many only bounds and none on Cu or Ni, it was off by 264 K (51%; +264 K), or 135 K (26%; +84 K) with graphite, against 66 K. Those figures count as 650 °C the 2 that didn't grow below that, and the 7 that didn't decompose (1 with graphite)."], "members": [{"member": "Mo(110)", "note": "The precursor's carbon has no sink in the model's main runs, so any that stays shuts the face, and limits the growth by assumption. A lack of deposition by the precursor alone, or a window's upper end, is therefore no sign that it's stable. In the other limit, if its carbon can also become graphite with no barrier, which may be too easy, the precursor alone first goes on depositing at 525 °C in rev-vdW-DF2. Only bare C atoms and chains become graphite, so any other fragments can jam the face, and delay that by over 100 K.", "rev-vdW-DF2": 0.0, "r²SCAN+rVV10": 0.0, "optB88-vdW": 0.0, "RPBE": 0.0}, {"member": "Mo(111)", "note": "The precursor's carbon has no sink in the model's main runs, so any that stays shuts the face, and limits the growth by assumption. A lack of deposition by the precursor alone, or a window's upper end, is therefore no sign that it's stable. In the other limit, if its carbon can also become graphite with no barrier, which may be too easy, the precursor alone first goes on depositing at 225 °C in rev-vdW-DF2. Only bare C atoms and chains become graphite, so any other fragments can jam the face, and delay that by over 100 K. Near or below the simulated amounts of B*, DFT's layers rebuild the face or react, so their saturation is unsure, and a real face may go on reacting.", "rev-vdW-DF2": 0.0, "r²SCAN+rVV10": 0.0, "optB88-vdW": 0.0, "RPBE": 0.0}, {"member": "Mo(321)", "note": "In the model all sites are alike, and each fragment and top has the best place that was found, so on this face every site can act as the step's edge, and the terraces have no paths of their own. The precursor's carbon has no sink in the model's main runs, so any that stays shuts the face, and limits the growth by assumption. A lack of deposition by the precursor alone, or a window's upper end, is therefore no sign that it's stable. In the other limit, if its carbon can also become graphite with no barrier, which may be too easy, the precursor alone first goes on depositing at 300 °C in rev-vdW-DF2. Only bare C atoms and chains become graphite, so any other fragments can jam the face, and delay that by over 100 K. Near or below the simulated amounts of B* and C*, DFT's layers rebuild the face or react, so their saturation is unsure, and a real face may go on reacting.", "rev-vdW-DF2": 0.0, "r²SCAN+rVV10": 0.0, "optB88-vdW": 0.0, "RPBE": 0.0}], "agreement": {"margin": 25.0, "all methods but RPBE": {"on_each_member's_sign": {"agree": 0, "disagree": 0, "too_close_to_tell": 3}, "on_each_pair's_order": {"agree": 0, "disagree": 0, "too_close_to_tell": 3}}, "all methods": {"on_each_member's_sign": {"agree": 0, "disagree": 0, "too_close_to_tell": 3}, "on_each_pair's_order": {"agree": 0, "disagree": 0, "too_close_to_tell": 3}}, "r²SCAN+rVV10 against rev-vdW-DF2": {"on_each_member's_sign": {"agree": 0, "disagree": 0, "too_close_to_tell": 3}, "on_each_pair's_order": {"agree": 0, "disagree": 0, "too_close_to_tell": 3}, "mean_difference": 0.0, "mean_absolute_difference_as_percent_of_the_mean_size": null, "mean_absolute_difference_in_changes_between_members_as_percent_of_their_mean_size": null}, "optB88-vdW against rev-vdW-DF2": {"on_each_member's_sign": {"agree": 0, "disagree": 0, "too_close_to_tell": 3}, "on_each_pair's_order": {"agree": 0, "disagree": 0, "too_close_to_tell": 3}, "mean_difference": 0.0, "mean_absolute_difference_as_percent_of_the_mean_size": null, "mean_absolute_difference_in_changes_between_members_as_percent_of_their_mean_size": null}, "RPBE against rev-vdW-DF2": {"on_each_member's_sign": {"agree": 0, "disagree": 0, "too_close_to_tell": 3}, "on_each_pair's_order": {"agree": 0, "disagree": 0, "too_close_to_tell": 3}, "mean_difference": 0.0, "mean_absolute_difference_as_percent_of_the_mean_size": null, "mean_absolute_difference_in_changes_between_members_as_percent_of_their_mean_size": null}}}]}